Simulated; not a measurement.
{"series": "Adsorption of water and the alcohols, ROH, on Si(100)-(2×1), with one OH and one H on each dimer, and every OH on the same side of the row", "what_changes": "the group R", "about": "These values are gathered from the members' own records, and the series may have further members that aren't given here. A pair of members is compared in the methods that have both. The methods disagree on it if two put it in opposite orders, each by more than any stated margin, and it's otherwise too close to tell if one is within that margin. Signs are counted likewise. A percentage is null where the mean size is within the margin. Agreement between methods doesn't show that they're right.", "quantities": [{"quantity": "adsorption energy, in eV", "methods_and_checks": ["Plane-wave PAW DFT, with one adsorbate in a periodic slab's cell. A learned potential proposed the poses, r²SCAN+rVV10 relaxed the best, and the other functionals took its lowest structure, which they relaxed again on metals and left as it was elsewhere, so another form may be lower in them. Each value is for the lowest structure found in which the adsorbate stays whole, counted from the clean slab and the free adsorbate, and is negative for binding. A member that reacted in every start, or in effect in its lowest structure, is missing. Reactions weren't searched for and no barrier was calculated, so a member with no remark on a lower product may be only metastable too. Members can also differ in their cell, as each one's coverage shows, and unlike surfaces in their slab's thickness and in how fully they're ended."], "members": [{"member": "H2O", "note": "0.8 per nm²; hydrogen-bonded; counted from a metastable form of the clean slab; its class is unchecked against measurements", "r²SCAN+rVV10": -0.7, "rev-vdW-DF2": -0.66, "RPBE-D3": -0.58, "HSE06-D3": -0.66, "ωB97M-V": -0.63}, {"member": "MeOH", "note": "0.8 per nm²; hydrogen-bonded; counted from a metastable form of the clean slab; its class is unchecked against measurements", "r²SCAN+rVV10": -0.76, "rev-vdW-DF2": -0.74, "RPBE-D3": -0.65, "HSE06-D3": -0.74, "ωB97M-V": -0.72}, {"member": "EtOH", "note": "0.8 per nm²; hydrogen-bonded; counted from a metastable form of the clean slab; its class is unchecked against measurements", "r²SCAN+rVV10": -0.81, "rev-vdW-DF2": -0.79, "RPBE-D3": -0.7, "HSE06-D3": -0.8, "ωB97M-V": -0.77}, {"member": "iPrOH", "note": "0.8 per nm²; hydrogen-bonded; counted from a metastable form of the clean slab; its class is unchecked against measurements", "r²SCAN+rVV10": -0.85, "rev-vdW-DF2": -0.83, "RPBE-D3": -0.75, "HSE06-D3": -0.85, "ωB97M-V": -0.83}, {"member": "phenol", "note": "0.8 per nm²; hydrogen-bonded; counted from a metastable form of the clean slab; its class is unchecked against measurements", "r²SCAN+rVV10": -0.82, "rev-vdW-DF2": -0.8, "RPBE-D3": -0.75, "HSE06-D3": -0.88, "ωB97M-V": -0.84}], "agreement": {"margin": 0.05, "all methods": {"on_each_member's_sign": {"agree": 5, "disagree": 0}, "on_each_pair's_order": {"agree": 6, "disagree": 0, "too_close_to_tell": 4}}, "rev-vdW-DF2 against r²SCAN+rVV10": {"on_each_member's_sign": {"agree": 5, "disagree": 0}, "on_each_pair's_order": {"agree": 6, "disagree": 0, "too_close_to_tell": 4}, "mean_difference": 0.024, "mean_absolute_difference_as_percent_of_the_mean_size": 3.0, "mean_absolute_difference_in_changes_between_members_as_percent_of_their_mean_size": 11.1}, "RPBE-D3 against r²SCAN+rVV10": {"on_each_member's_sign": {"agree": 5, "disagree": 0}, "on_each_pair's_order": {"agree": 6, "disagree": 0, "too_close_to_tell": 4}, "mean_difference": 0.102, "mean_absolute_difference_as_percent_of_the_mean_size": 12.9, "mean_absolute_difference_in_changes_between_members_as_percent_of_their_mean_size": 30.6}, "HSE06-D3 against r²SCAN+rVV10": {"on_each_member's_sign": {"agree": 5, "disagree": 0}, "on_each_pair's_order": {"agree": 6, "disagree": 0, "too_close_to_tell": 4}, "mean_difference": 0.002, "mean_absolute_difference_as_percent_of_the_mean_size": 3.3, "mean_absolute_difference_in_changes_between_members_as_percent_of_their_mean_size": 61.1}, "ωB97M-V against r²SCAN+rVV10": {"on_each_member's_sign": {"agree": 5, "disagree": 0}, "on_each_pair's_order": {"agree": 6, "disagree": 0, "too_close_to_tell": 4}, "mean_difference": 0.03, "mean_absolute_difference_as_percent_of_the_mean_size": 4.8, "mean_absolute_difference_in_changes_between_members_as_percent_of_their_mean_size": 55.6}}}]}